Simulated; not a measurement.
{"formula": "Ca2NbIr3", "space_group": "P6_3/mmc", "property": "orbital make-up of the electronic states", "method": {"name": "r²SCAN, with Löwdin's projections of the states", "program": "our DFT code", "known_error": "In our tests on 61 crystals, our DFT code and VASP agreed within 0.05 eV on a centre and 1 point on a share nine times in ten, but another choice of orbitals often changes a share by 10 to 60% of itself, and typically moves a centre by 0.1 eV, or by 0.3 for an early metal's d and 0.7 for a metal's p."}, "notes": ["Our DFT code projects the states on free atoms' orbitals, made orthogonal by Löwdin's method, and our own script averages over energy, so counts and shares are approximate.", "A shell's centre is the mean energy of the middle 80% of its filled states, over all its element's atoms, and its marks are the means around their 10% and 90% points. Its count includes its share of the bonds, so a formally empty shell has one too.", "Energies are from the Fermi level, and states are counted down to −12 eV, or −17 for Nb 4d. A shell may have gaps between its marks, so its centre is a mean and needn't be a level. Weight in a distant band can pull a mark far out, and the centre too.", "Densities of states are of both spins, and are converged to about 5%, except beside narrow peaks and in dips. Those at the Fermi level are averaged over about 0.1 eV, so beside a steep edge they take in its tail.", "The rest of the states lies in shells that aren't named, such as most elements' outer s, or in no orbital, as between the atoms. Most metals' empty p shells aren't projected on, so their neighbours' counts and shares take in part of that weight.", "The empty d shell of Ca is projected on for the shares, and not for the counts.", "The d shell of Ca is wide enough to take in part of the neighbours' states, so its weight at the Fermi level can be too high.", "These states are calculated without spin–orbit coupling, which would split Ir 5d."], "values": {"filled_shells": {"Nb 4d": {"electrons_per_atom": 4.3, "centre_eV": -2.72, "lower_mark_eV": -4.7, "upper_mark_eV": -0.4}, "Ir 5d": {"electrons_per_atom": 8.2, "centre_eV": -2.69, "lower_mark_eV": -4.4, "upper_mark_eV": -0.8}}, "states_at_the_fermi_level_per_eV_per_atom": 0.54, "mean_states_per_eV_per_atom_in_ranges_from_the_fermi_level": {"−1.5 to 0 eV": 0.86, "−0.3 to 0 eV": 0.72, "0 to 0.3 eV": 0.47, "0 to 1.5 eV": 0.56}, "shares_at_the_fermi_level_percent": {"Ir 5d": 42, "Nb 4d": 28, "Ca 3d": 12, "the rest": 18}, "states_at_the_fermi_level_per_eV_per_atom_of_its_element": {"Ca 3d": 0.19, "Nb 4d": 0.91, "Ir 5d": 0.44}}, "structure": {"cell": {"a": 5.633, "c": 8.121}, "sites": [["Ca", "4f", "1/3", "2/3", 0.0701], ["Nb", "2a", 0, 0, 0], ["Ir", "6h", 0.8264, 0.6528, 0.25]], "relaxed_in": "r²SCAN", "starting_structure": "a guess, made by putting other elements into another crystal's structure, and relaxing or resizing it with learned potentials"}, "ground_state": {"method": "r²SCAN", "program": "our DFT code", "energy_above_hull_meV_per_atom": 0, "magnetic_order": "none"}, "notes_on_the_results": {"notes": ["Within 1.5 eV of the Fermi level the density of states, per eV and atom and averaged over about 0.1 eV, is highest (1.04) at the lower end of that range. Within 1.5 eV of the Fermi level it is lowest (0.39) at +0.65 eV."]}, "run_times": {"this_property": ["Our DFT code, r²SCAN single point with density of states, 2 runs (12 atoms, 245 k-points, 1,568-point k-mesh for the density of states): 17 s each on 16 vCPUs (AMD EPYC).", "Of these, the runs added for the analysis of the shells (methods run: r²SCAN) used 4.5 vCPU-minutes.", "Of these, the runs added for the analysis of the Fermi level (methods run: r²SCAN) used 4.5 vCPU-minutes.", "A calculation may also rest on runs that weren't added for it."]}}